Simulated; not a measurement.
{"formula": "La5MgAl3", "space_group": "P6_3/mcm", "property": "Bader charges", "method": {"name": "r²SCAN, with Bader's analysis of the density", "program": "our DFT code", "known_error": "In our tests on over 100 crystals, our DFT code's and VASP's mean charges of an element differed by 0.01 e in the median, and by about 0.3 e at most, in perchlorates, where our DFT code's match a calculation with all the electrons."}, "notes": ["Sites are numbered by element in the order of the structure's list, and are given only where an element's atoms differ by 0.05 e or more.", "A Bader charge is not an oxidation state: in a salt it's usually smaller, and in an alloy it also counts how the atoms share the space.", "Our own script averages the atoms' charges, and gives any maximum of the density on a bond between two like atoms of a non-metal or metalloid to those atoms.", "Electrons between the atoms, as in an electride, count as an atom's unless the density has a maximum there."], "values": {"mean_charges_e": {"La": 0.88, "Mg": 0.44, "Al": -1.6}, "charges_of_unlike_sites_e": {"La1": 0.8, "La2": 0.92}, "mean_basin_volumes_Å3": {"Mg": 19.9, "La": 27.7, "Al": 36.1}}, "structure": {"cell": {"a": 9.504, "c": 6.821}, "sites": [["Mg", "2b", 0, 0, 0], ["La", "4d", "1/3", "2/3", 0], ["La", "6g", 0.3162, 0, 0.25], ["Al", "6g", 0.6567, 0, 0.25]], "relaxed_in": "r²SCAN", "starting_structure": "a guess, made by putting other elements into a known structure and scaling its cell"}, "ground_state": {"method": "r²SCAN", "program": "our DFT code", "energy_above_hull_meV_per_atom": 80, "magnetic_order": "none"}, "run_times": {"this_property": ["Our DFT code, r²SCAN single point with Bader charges (18 atoms, 216 k-points): 19 s on 16 vCPUs (AMD EPYC)."]}}